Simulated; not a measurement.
{"formula": "Mn31Si12", "space_group": "P321", "property": "magnetic ground state among collinear orders", "method": {"name": "r²SCAN", "program": "dft", "known_error": "On metals of V to Ni other than oxides and halides in our tests, it told rightly whether a magnet has a net moment or is an antiferromagnet in 82 of 96, made strong magnets' net moments 14% too large on average, and gave moments to 13 of 22 that have no magnetic order. Its competing phases and elements may have used any of our builds. Put on one zero, their energies agreed within 0.13 meV per atom in nine of ten, but about one magnetic run in fifty ended in another state."}, "notes": ["The moments are spins alone, and a site's is that within a sphere whose radius is about 0.4 of its atom's shortest bond.", "A label such as Mn1 counts that element's sites, in the structure's order.", "The polarisation is averaged over about 0.1 eV.", "Moments that are too large can reverse the polarisation's sign, as they do in iron.", "In our tests r²SCAN made most magnetic metals' net moments too large, a few by over half. A weak moment can be several times too large, and even a large one may not be real.", "r²SCAN's large moments on Mn made several metals' volumes over 5% too large in our tests."], "caution": "Some of these results are doubtful; see the notes after them.", "structure": {"cell": {"a": 7.054, "c": 13.107}, "sites": [["Mn", "1a", 0, 0, 0], ["Mn", "2c", 0, 0, 0.4052], ["Mn", "2d", "1/3", "2/3", 0.0635], ["Mn", "2d", "1/3", "2/3", 0.5733], ["Mn", "6g", 0.0345, 0.3618, 0.1903], ["Mn", "6g", 0.0392, 0.707, 0.702], ["Mn", "6g", 0.0552, 0.6918, 0.9042], ["Mn", "6g", 0.0845, 0.4243, 0.4022], ["Si", "2c", 0, 0, 0.2017], ["Si", "2d", "1/3", "2/3", 0.2659], ["Si", "2d", "1/3", "2/3", 0.7837], ["Si", "3e", 0.352, 0, 0], ["Si", "3f", 0.6834, 0, 0.5]], "relaxed_in": "r²SCAN", "starting_structure": "a guess, made by putting other elements into another crystal's structure, and relaxing or resizing it with learned potentials"}, "values": {"magnetic_order": "ferrimagnetic", "kind_of_order_is_decided_in_this_method": false, "net_moment_μB_per_formula_unit": 2.43, "magnetisation_T": 0.05, "site_moments_μB": {"Mn1": 3.03, "Mn2": [3.3, -3.3], "Mn3": [3.09, -2.97], "Mn4": [3.47, -3.5], "Mn5": [2.75, -2.75], "Mn6": [3.15, -3.2], "Mn7": [3.17, -3.3], "Mn8": [3.48, -3.48], "Si1": [0.11, -0.17], "Si2": [0.04, -0.04], "Si3": [0.19, -0.19]}, "spin_polarisation_at_fermi_level_percent": 4, "list_of_orders": [{"order": "the ground state's order (spins opposed in all of the Mn2–Mn2 pairs at 2.55 Å, none of the Mn2–Mn6 pairs at 2.58 Å, all of the Mn7–Mn7 pairs at 2.62 Å and none of the Mn3–Mn7 pairs at 2.69 Å)", "energy_meV_per_magnetic_atom": -51}, {"order": "spins opposed in all of the Mn2–Mn2 pairs at 2.55 Å, all of the Mn2–Mn6 pairs at 2.58 Å, all of the Mn7–Mn7 pairs at 2.62 Å and none of the Mn3–Mn7 pairs at 2.69 Å", "energy_meV_per_magnetic_atom": -44}, {"order": "spins opposed in all of the Mn2–Mn2 pairs at 2.55 Å, all of the Mn2–Mn6 pairs at 2.58 Å, none of the Mn7–Mn7 pairs at 2.62 Å and none of the Mn3–Mn7 pairs at 2.69 Å", "energy_meV_per_magnetic_atom": -41}, {"order": "spins opposed in none of the Mn2–Mn2 pairs at 2.55 Å, all of the Mn2–Mn6 pairs at 2.58 Å, none of the Mn7–Mn7 pairs at 2.62 Å and none of the Mn3–Mn7 pairs at 2.69 Å", "energy_meV_per_magnetic_atom": 0}]}, "ground_state": {"method": "r²SCAN", "program": "dft", "energy_above_hull_meV_per_atom": 67}, "notes_on_the_results": {"notes": ["By their coarse meshes of k-points, the list's energies can be several meV off.", "The magnetic order is undecided, since most of the net moment is that of Mn spins, alone or in chains or layers, on which the other spins' couplings largely cancel, and no order was obtained that differs only in that these alternate. The values are for the one that ends lowest. Spins are opposed in all of the Mn2–Mn2 pairs at 2.49 Å and in all of the Mn7–Mn7 pairs at 2.60 Å.", "This is the lowest state found from 81 collinear starts. The list's distances and energies, per Mn, are from rougher runs with fewer k-points, on the structure relaxed from parallel spins. With the two compared states relaxed and with the full k-points, this state lies 59 meV per Mn below the state that parallel spins led to. Some spins of a parallel start turned over by themselves, so there is no relaxed parallel state to compare with. The list leaves out further states, from −36 up.", "By our own fit to the orders' energies, the couplings compete. So a non-collinear order, which this search leaves out, is likely to be lower.", "In its magnetic order, a distortion shifts atoms by up to 0.05 Å, which is averaged out in the structure that is given."]}}